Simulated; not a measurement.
{"formula": "BaSc2Ni9", "space_group": "R-3m", "property": "magnetic ground state among collinear orders", "method": {"name": "r²SCAN", "program": "dft", "known_error": "On metals of V to Ni other than oxides and halides in our tests, it told rightly whether a magnet has a net moment or is an antiferromagnet in 82 of 96, made strong magnets' net moments 14% too large on average, and gave moments to 13 of 22 that have no magnetic order. Its competing phases and elements may have used any of our builds. Put on one zero, their energies agreed within 0.13 meV per atom in nine of ten, but about one magnetic run in fifty ended in another state."}, "notes": ["The moments are spins alone, and a site's is that within a sphere whose radius is about 0.4 of its atom's shortest bond.", "A label such as Ni1 counts that element's sites, in the structure's order.", "Moments that are too large can reverse the polarisation's sign, as they do in iron.", "In our tests r²SCAN made most magnetic metals' net moments too large, a few by over half. A weak moment can be several times too large, and even a large one may not be real."], "caution": "Some of these results are doubtful; see the notes after them.", "structure": {"cell": {"a": 4.944, "c": 23.674}, "sites": [["Ba", "3a", 0, 0, 0], ["Sc", "6c", 0, 0, 0.1427], ["Ni", "3b", 0, 0, 0.5], ["Ni", "6c", 0, 0, 0.3329], ["Ni", "18h", 0.1645, 0.8355, 0.2464]], "relaxed_in": "r²SCAN", "starting_structure": "a guess, made by putting other elements into a known structure and scaling its cell"}, "values": {"magnetic_order": "ferromagnetic", "kind_of_order_is_decided_in_this_method": true, "net_moment_μB_per_formula_unit": 2.01, "magnetisation_T": 0.14, "site_moments_μB": {"Ba": -0.03, "Sc": -0.1, "Ni1": 0.26, "Ni2": 0.35, "Ni3": 0.3}, "spin_polarisation_at_fermi_level_percent": -40, "list_of_orders": [{"order": "parallel spins", "energy_meV_per_magnetic_atom": 0}, {"order": "no moments", "energy_meV_per_magnetic_atom": 8.7}]}, "ground_state": {"method": "r²SCAN", "program": "dft", "energy_above_hull_meV_per_atom": 101}, "notes_on_the_results": {"notes": ["By their coarse meshes of k-points, the list's energies can be several meV off.", "The polarisation is averaged over about 0.1 eV, and is negative since it favours the minority spin.", "DFT often gives a metal weak moments that the real one lacks, so this one's may not be real.", "This is the lowest state found from seven collinear starts. The list's distances and energies, per Ni, are from rougher runs with fewer k-points, on the structure relaxed from parallel spins. With the two compared states relaxed and with the full k-points, the best other state lies 9.1 meV per Ni higher."]}}